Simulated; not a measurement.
{"property": "how strain changes a point defect's energies", "host": "diamond", "formula": "C", "defect": "B on a site of C", "symbol": "B_C", "method": "Plane-wave PAW DFT, in a supercell of 256 sites with one k-point away from Γ, Gaussian smearing of 0.01 eV and no symmetry, at 0 K and without vibrations, dispersion or spin–orbit coupling. Each charge starts from its own lowest site, structure and spin, which a search of many sites, rebonded shapes and random moves had found in r²SCAN and HSE06, without strain and with an older build. HSE06 relaxed the atoms to 0.005 eV/Å without strain, and to 0.01 at each strain of the series. DD-r²SCAN and r²SCAN each moved the atoms again, without strain. Each method has its own lattice and elastic constants, and its cutoff's middle is 390 eV in HSE06, 450 eV in DD-r²SCAN and 450 eV in r²SCAN. DD-r²SCAN is a dielectric-dependent global hybrid on r²SCAN, whose 17.3% of exact exchange is the inverse of r²SCAN's optical permittivity. G₀W₀ gives only the slope of the host's gap, on r²SCAN's orbitals and lattice and among 6×6×6 k-points. Each relaxed cell was searched for lower electronic states. A strained one starts from the unstrained structure and magnetic order, so another form may come lower under strain. Dipoles come from the stress less the perfect supercell's, averaged over the defect's own symmetry. Charged formation energies have Kumagai and Oba's correction, with r²SCAN's static permittivity and its slope in the strain. Their dipoles take the band edge's own slope, in place of the program's estimated offset.", "known_error": "Against measurements, and as a share of their mean size, HSE06 missed the volumes of 12 dopants in Si, Ge, GaAs and diamond by 20% on average, the pressure shifts of 16 levels in Si, Ge, GaAs and InP by 19%, and the traceless dipoles of 6 defects in Si and diamond by 26%, with every clear sign right. Most of those levels' shifts are largely the band's own. No other host was checked, and so no oxide or nitride.", "definitions": "Strain and stress are positive in tension. The conventional cell's a lies along x and its b in the plane of x and y, and tensors are listed as xx, yy, zz, yz, xz and xy. The elastic dipole is minus the formation energy's slope in the strain, with the atoms' chemical potentials fixed. The relaxation volume is that energy's slope in the pressure, where 1 Å³ is 6.24 meV/GPa. It's the crystal's change of volume at a fixed number of sites. An atom's listed neighbours are only its nearest, and may leave out bonds that are over about a tenth longer. A charged defect's values depend on where its electrons go, and have the Fermi level tied to the valence band's top unless they name the conduction band. Where a strain splits either edge, dipoles and slopes take its mean, while the series takes the highest valence state and the lowest conduction one. Under biaxial strain the crystal is a film on the named plane with a free face, and under uniaxial stress a bar along the named direction with free sides, both by linear elasticity.", "notes": [], "host_crystal": {"space_group": "Fd-3m", "a_b_c_Å": {"HSE06": [3.545, 3.545, 3.545], "DD-r²SCAN": [3.546, 3.546, 3.546], "r²SCAN": [3.56, 3.56, 3.56]}, "volume_per_atom_Å3": {"HSE06": 5.57, "DD-r²SCAN": 5.57, "r²SCAN": 5.64}, "bulk_modulus_GPa": {"HSE06": 471, "DD-r²SCAN": 471, "r²SCAN": 451}, "elastic_constants_in_HSE06_GPa": {"C11": 1138, "C12": 137, "C44": 609}, "band_gap_eV": {"HSE06": 5.33, "DD-r²SCAN": 5.62, "r²SCAN": 4.36}, "gap_under_pressure_meV_per_GPa": {"HSE06": 5.3, "DD-r²SCAN": 5.4, "r²SCAN": 5.1, "G₀W₀": 6.2}, "dipole_to_add_per_unit_charge_for_the_conduction_band_in_HSE06_eV": [2.5, 2.5, 2.5, 0.0, 0.0, 0.0]}, "states": [{"charge": -1, "net_spin_μB": 0, "structure_in_HSE06": {"point_group_within_0.04_Å": "-43m", "in_words": "One B has 4 C at 1.57 Å, and lies on a site of C, which in the perfect crystal has 4 neighbours at a mean 1.53 Å.", "nearest_atoms_Å": ["B 0.00 0.00 0.00", "C 0.91 -0.91 -0.91", "C -0.91 0.91 -0.91", "C -0.91 -0.91 0.91", "C 0.91 0.91 0.91"]}, "Bader_charges_and_volumes_in_HSE06": "B +1.96 e and 1.9 Å³", "elastic_dipole_eV": {"HSE06": [5.3, 5.3, 5.3, 0.0, 0.0, 0.0], "DD-r²SCAN": [5.3, 5.3, 5.3, 0.0, 0.0, 0.0], "r²SCAN": [5.0, 5.0, 5.0, 0.0, 0.0, 0.0]}, "relaxation_volume_Å3": {"HSE06": 1.8, "DD-r²SCAN": 1.8, "r²SCAN": 1.8}, "relaxation_volume_with_the_Fermi_level_at_the_conduction_band_Å3": {"HSE06": 0.9, "DD-r²SCAN": 0.9, "r²SCAN": 1.0}, "slopes_of_the_formation_energy": {"meV_per_%_of_biaxial_strain": {"(0 0 1)": {"HSE06": -93, "DD-r²SCAN": -94, "r²SCAN": -89}}, "meV_per_%_of_strain_under_uniaxial_stress": {"[1 1 0]": {"HSE06": -46, "DD-r²SCAN": -47, "r²SCAN": -44}}}}], "agreement_of_the_methods": "Each of the defect's volumes and slopes has 3 methods. Of the 4 that aren't close to zero, they agree on every sign, and their range is a median 4% of the largest size.", "series_in_HSE06": {"hydrostatic_pressure": {"volume_change_%": [-1.5, 0.0, 1.5], "pressure_GPa": [7.27, 0.0, -6.85], "band_gap_eV": [5.365, 5.327, 5.29], "charge_-1": {"change_in_formation_energy_meV": [79, 0, -80], "mean_distance_from_B_to_its_4_nearest_C_Å": [1.567, 1.575, 1.584]}}, "biaxial_strain_on_(0 0 1)": {"strain_%": [-2.0, -1.0, 0.0, 1.0, 2.0], "stress_GPa": [-26.75, -12.89, 0.0, 11.97, 23.08], "volume_change_per_unit_strain": 1.76, "band_gap_eV": [5.068, 5.2, 5.327, 4.951, 4.59], "rise_of_the_valence_top_beyond_its_mean_slope_meV": [146, 69, 0, 130, 254], "what_spin–orbit_coupling_would_add_to_that_rise_meV": [0, 0, 0, -5, -5], "charge_-1": {"change_in_formation_energy_meV": [40, 24, 0, -223, -440], "mean_distance_from_B_to_its_4_nearest_C_Å": [1.557, 1.566, 1.575, 1.585, 1.595]}}, "uniaxial_stress_along_[1 1 0]": {"strain_%": [-1.0, 0.0, 1.0], "stress_GPa": [-12.67, 0.0, 11.93], "volume_change_per_unit_strain": 0.87, "band_gap_eV": [5.246, 5.327, 5.129], "rise_of_the_valence_top_beyond_its_mean_slope_meV": [52, 0, 63], "what_spin–orbit_coupling_would_add_to_that_rise_meV": [-4, 0, -4], "charge_-1": {"change_in_formation_energy_meV": [-6, 0, -109], "mean_distance_from_B_to_its_4_nearest_C_Å": [1.571, 1.575, 1.58]}}}, "run_times": ["HSE06 relaxation and search for lower states of the perfect supercell, in the DFT code (256 atoms): 571 s on 8 vCPUs (AMD EPYC).", "HSE06 relaxation and search for lower states, in the DFT code (256 atoms): 24 s on one H200.", "HSE06 relaxations and searches for lower states under strain of the perfect supercell, in the DFT code (256 atoms): 40 s on one H200.", "HSE06 relaxations and searches for lower states under strain of the perfect supercell, in the DFT code, 2 runs (256 atoms): 37 to 60 s each on one H100.", "HSE06 relaxations and searches for lower states under strain, in the DFT code (256 atoms): 152 s on one H200.", "DD-r²SCAN relaxation and search for lower states of the perfect supercell, in the DFT code (256 atoms): 37 s on one H200.", "DD-r²SCAN relaxation and search for lower states, in the DFT code (256 atoms): 30 s on one H200.", "r²SCAN relaxation and search for lower states of the perfect supercell, in the DFT code (256 atoms): 114 s on 8 vCPUs (AMD EPYC).", "r²SCAN relaxation and search for lower states, in the DFT code (256 atoms): 87 s on 8 vCPUs (AMD EPYC)."]}